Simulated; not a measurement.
{"reaction": "TaBr5 + BCl3 → TaBr4Cl + BBrCl2", "what": "Exchange of ligands in the gas: Br on Ta changes places with Cl on the B of BCl3.", "about": "One reaction of two uncharged molecules in the gas. The first is a precursor for atomic layer or chemical vapour deposition, a fragment of one or the product of its earlier exchanges, and the other a co-reactant, etchant, by-product or radical that it may meet. Such reactions run where doses overlap, and are only analogues of those on a surface. The reaction was listed by rule, so the same pair may react faster in another way, and its molecules may never have been made. Each is taken as a monomer, though some, such as BH3 and many of Al's, dimerise. Formulas show which atoms are joined, and no multiple bonds.", "method": {"program": "PySCF 2.15.1, in Gaussian basis sets with density fitting. Elements beyond Kr have scalar-relativistic core potentials, and lighter ones no relativity.", "search": "The learned potential OrbMol-v2 searched each molecule's shapes, conformers and spins. It sought the path from random guesses with the bonds half made, and by drawing the free molecules together, and followed each saddle down on both sides. Isomers of one complex are taken to interconvert freely.", "structures": "The lowest few forms of each molecule and the lowest path's saddles were relaxed in ωB97X-D3(BJ), in def2-TZVP with def2-SVP on C and H. So were that path's intermediates, and the reactants' complex and the deepest one where the potential binds them by over 34 kJ/mol, in one whole spin. That functional also gave the harmonic vibrations (by finite differences), the dipoles, the Mayer bond orders and the Hirshfeld charges, whose free atoms are spherical, spin-restricted Hartree–Fock ones.", "energies": "Single points on those structures in def2-TZVPD, with no counterpoise correction. ωB97M-V is the main method, and each molecule has the spin that is lowest in it. Open shells are unrestricted, and so is a singlet saddle, pair's complex or molecule with a partly filled d shell, where ωB97X-D3(BJ) finds that lower. Those states were tested for stability only in that functional, from which the others start. The d⁰ molecules of Cr, Ru and Os were tested too, unless a doubt says otherwise, but are taken as open shells only where all four functionals prefer that by 8 kJ/mol or more, since exact exchange favours it. Other singlet molecules are restricted and untested. r²SCAN has no exact exchange, and usually puts barriers too low. Spin–orbit coupling is left out, but for the levels of free O, OH and halogen atoms, which are from separate first-order PBE0 runs in our DFT code.", "CCSD(T)": "On restricted Hartree–Fock orbitals with a frozen core, in def2-TZVPP, plus MP2's change on going to def2-QZVPP. It isn't extrapolated to a complete basis. Transition metals' outer s and p shells, and the d shells of Ga to Br and In to I, are correlated in these valence bases with no counterpoise correction, which overbinds their saddles and complexes (by up to 26 kJ/mol, or 39%, in a few tests in MP2).", "thermal_terms": "Ideal gases at 1 bar, of rigid rotors with unscaled harmonic vibrations, each in one conformer. The entropy of modes under about 100 cm⁻¹ is damped by Grimme's formula. All the methods share these terms.", "rates": "Transition-state theory from the free reactants over each saddle, with Eckart's tunnelling. That is in series with their meeting, as hard spheres 5 Å across, and with the products' parting, by detailed balance with such a meeting (or for a single product, with its falling apart at kT/h). They're forward rates, in the limit of high pressure, with any complex in a steady state. An error of 10 kJ/mol changes one eightfold at 300 °C. The shared entropies' error can be tenfold too, and isn't in the spread."}, "known_errors": ["Against measurements on small molecules, ωB97M-V missed three of our five marks. Its reaction enthalpies are off by 7 kJ/mol on average (8%) in 27 cases with no transition metal, which passed, and by 20 (24%) in 14 with one, which missed. Its 16 rates of abstraction are off threefold on average, which passed. Its 12 other rates are off twentyfold, and their changes between like cases by 106%, which missed. The worst are its only two of transition metals: Ti(NMe2)4 with NH3 is ten million times too slow, for no known reason, and Fe(CO)4 with H2, which changes spin, 20,000 times too fast. Its 20 activation energies are off by 7 kJ/mol (42%), which missed. In that order CCSD(T), which lacks that Ti case, is off by 6%, 16%, elevenfold, eightfold and 21%. Four more cases have no calculated rate. Nearly all the rates are of silanes and germanes, and none is of Mo, W, Ru, Rh or Ir, nor of an exchange between centres, a silylation, an addition to an oxo or a transfer of O.", "In 47 random cases with a rate, most of them small, a separate search from other random starts gave one over ten times higher in 1 (2%), by 300,000 times, and over ten times lower in 2.", "DFT refines only the potential's lowest saddle for a stage, unless that fails. "], "molecules": {"TaBr5": {"spin": "singlet", "reacting_bonds": ["Ta–Br 2.46 Å, order 1.15"], "charges_e": ["Ta +0.48"], "dipole_D": 0.01, "symmetry_number": 6}, "BCl3": {"spin": "singlet", "reacting_bonds": ["B–Cl 1.74 Å, order 1.33"], "charges_e": ["B +0.16"], "dipole_D": 0.0, "symmetry_number": 6}, "TaBr4Cl": {"spin": "singlet", "reacting_bonds": ["Ta–Cl 2.31 Å, order 1.17"], "charges_e": ["Ta +0.50"], "dipole_D": 0.05, "symmetry_number": 3}, "BBrCl2": {"spin": "singlet", "reacting_bonds": ["B–Br 1.90 Å, order 1.34"], "charges_e": ["B +0.14"], "dipole_D": 0.05, "symmetry_number": 2}}, "reaction_enthalpy_at_298_K_kJ_mol": {"ωB97M-V": 7.6, "PW6B95-D3(BJ)": 10.4, "PBE0-D3(BJ)": 9.3, "r²SCAN-D4": 7.4, "CCSD(T)": 8.6, "range": "3.0 kJ/mol, 35% of their mean size", "signs": "agree"}, "of_which_zero_point_kJ_mol": -0.2, "reaction_entropy_at_298_K_J_mol_K": 17.3, "ωB97M-V_reaction_free_energy_at_1_bar_kJ_mol": {"100 °C": 1.0, "200 °C": -1.0, "300 °C": -3.0, "400 °C": -5.0}, "paths": [{"whole_spin": "singlet", "tries": 192, "path": "The lowest found. A lower one may exist.", "stages": [{"saddle_between": "the reactants' complex and an intermediate with both the old and the new bonds, by descents in DFT", "imaginary_mode_cm-1": "106i", "enthalpy_over_the_free_reactants_at_298_K_kJ_mol": {"ωB97M-V": 1.3, "PW6B95-D3(BJ)": -0.7, "PBE0-D3(BJ)": -0.5, "r²SCAN-D4": 7.5, "range": "8.2 kJ/mol, of values near zero", "signs": "too near zero to tell"}, "of_which_zero_point_kJ_mol": 0.8, "entropy_at_298_K_J_mol_K": -166.5, "parting": ["Ta–Br 2.55 Å, order 0.85", "B–Cl 1.84 Å, order 0.99"], "forming": ["Ta–Cl 2.70 Å, order 0.40", "B–Br 2.53 Å, order 0.34"], "charge_on_the_first_reactants_atoms_e": -0.01, "structure_Å": "Ta 0.00 0.00 0.00; Br 1.70 -1.48 0.77; Br -1.82 -0.61 1.69; Br -1.10 -1.59 -1.51; Br 0.54 1.86 1.51; Br 1.09 1.11 -1.87; Cl -2.05 1.61 -0.72; B -3.32 1.02 0.47; Cl -3.70 2.14 1.76; Cl -4.52 -0.06 -0.18"}, {"saddle_between": "an intermediate with both the old and the new bonds and the products' complex, by descents in DFT", "imaginary_mode_cm-1": "166i", "enthalpy_over_the_free_reactants_at_298_K_kJ_mol": {"ωB97M-V": 7.2, "PW6B95-D3(BJ)": 6.6, "PBE0-D3(BJ)": 6.6, "r²SCAN-D4": 14.3, "range": "7.7 kJ/mol, 89% of their mean size", "signs": "agree"}, "of_which_zero_point_kJ_mol": 0.4, "entropy_at_298_K_J_mol_K": -169.4, "parting": ["Ta–Br 2.81 Å, order 0.42", "B–Cl 2.43 Å, order 0.31"], "forming": ["Ta–Cl 2.40 Å, order 0.88", "B–Br 2.00 Å, order 1.01"], "charge_on_the_first_reactants_atoms_e": 0.1, "structure_Å": "Ta 0.00 0.00 0.00; Br 0.22 2.42 0.34; Br -0.74 -2.34 -0.08; Br -1.98 0.23 1.98; Br 1.42 -0.46 1.92; Br 1.56 -0.16 -1.80; Cl -1.97 0.51 -1.28; B -3.41 0.68 0.67; Cl -3.85 2.36 0.58; Cl -4.54 -0.60 0.32"}], "lowest_complexes_found": [{"what": "an intermediate with both the old and the new bonds", "enthalpy_over_the_free_reactants_at_298_K_kJ_mol": {"ωB97M-V": 1.2, "PW6B95-D3(BJ)": 0.2, "PBE0-D3(BJ)": -2.6, "r²SCAN-D4": 8.8, "range": "11.4 kJ/mol, of values near zero", "signs": "differ"}, "entropy_at_298_K_J_mol_K": -158.4, "parting": ["Ta–Br 2.66 Å, order 0.62", "B–Cl 1.93 Å, order 0.82"], "forming": ["Ta–Cl 2.57 Å, order 0.56", "B–Br 2.13 Å, order 0.77"], "charge_on_the_first_reactants_atoms_e": 0.15}]}], "rates": {"°C": [100, 200, 300, 400], "log10_rate_constant_cm3_per_molecule_and_s": {"ωB97M-V": [-16.4, -16.1, -15.9, -15.7], "PW6B95-D3(BJ)": [-16.3, -16.0, -15.8, -15.7], "PBE0-D3(BJ)": [-16.3, -16.0, -15.8, -15.7], "r²SCAN-D4": [-17.4, -16.9, -16.5, -16.3], "range": [1.1, 0.9, 0.7, 0.6]}, "ωB97M-V_log10_chance_per_collision": [-6.8, -6.5, -6.3, -6.2], "ωB97M-V_limited_at_300_°C_by": "a saddle", "ωB97M-V_tunnelling_factor_at_the_highest_saddle": [1.0, 1.0, 1.0, 1.0]}, "run_times": ["search over shapes, conformers and spins, with the learned potential OrbMol-v2, 4 runs (4 to 6 atoms): 11 to 25 s each on 4 vCPUs (AMD EPYC).", "ωB97X-D3(BJ) relaxations and vibrations, and single points in four functionals, in PySCF, 3 runs (4 to 6 atoms): 57 to 1,615 s each on 8 vCPUs (AMD EPYC).", "ωB97X-D3(BJ) relaxations and vibrations, and single points in four functionals, in PySCF (4 atoms): 66 s on 4 vCPUs (AMD EPYC).", "search for a reaction's path, with the learned potential OrbMol-v2, 2 runs (10 atoms): 111 to 308 s each on 16 vCPUs (AMD EPYC, Intel Xeon).", "ωB97X-D3(BJ) saddle search and vibrations, and single points in four functionals, in PySCF, 2 runs (10 atoms): 5,081 to 6,853 s each on 16 vCPUs (AMD EPYC).", "ωB97X-D3(BJ) relaxation of a complex, its vibrations, and single points in four functionals, in PySCF (10 atoms): 4,005 s on 16 vCPUs (AMD EPYC).", "CCSD(T) in a triple-zeta basis, and MP2 in that and a quadruple-zeta one, in PySCF (6 atoms): 2,667 s on 32 vCPUs (AMD EPYC).", "CCSD(T) in a triple-zeta basis, and MP2 in that and a quadruple-zeta one, in PySCF (4 atoms): 63 s on 4 vCPUs (AMD EPYC).", "CCSD(T) in a triple-zeta basis, and MP2 in that and a quadruple-zeta one, in PySCF (6 atoms): 2,182 s on 16 vCPUs (AMD EPYC).", "CCSD(T) in a triple-zeta basis, and MP2 in that and a quadruple-zeta one, in PySCF (4 atoms): 47 s on 8 vCPUs (AMD EPYC)."]}